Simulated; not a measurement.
{"material": "amorphous As₃₃Si₁₅Ge₆Se₄₆", "family": "chalcogenide glasses", "design": {"Ge": 6, "As": 33, "Sb": 0, "Si": 15, "Ga": 0, "chalcogens": {"Se": 100}}, "nominal_atomic_percent": {"As": 33, "Si": 15, "Ge": 6, "Se": 46.0}, "method": "One small cell of this glass, which a learned potential quenched from the melt. r²SCAN-D3 in the DFT code relaxed the atoms without spin, in a cell whose volume the potential had set, and HSE06 was run on the result. A gap lies between a cell's highest filled and lowest empty levels at Γ. The gap without tail states leaves about four orbitals per hundred atoms out of each band. The formation energy is from the elements' crystals, with no correction. The quench is many orders of magnitude faster than any real melt's, and the glass has no hydrogen or pores, so a deposited film may be denser or lighter. This composition may crystallise or unmix when it is really melted. In tests r²SCAN-D3 lowered the potential's resting cells by 20 to 75 meV/atom, so the potential's structures are approximate.", "check_against_measurements": "None of these values has been checked against measurements.", "atoms_in_the_cell": {"As": 26, "Ge": 4, "Se": 36, "Si": 12}, "shows_crystalline_order": false, "formation_energy_ev_per_atom": -0.154, "r2scan_gap_ev": 0.878, "r2scan_gap_without_tail_states_ev": 1.787, "hse06_gap_ev": 1.231, "hse06_gap_without_tail_states_ev": 2.285, "relaxation": {"converged": true, "steps": 10, "energy_change_ev": -0.854, "largest_force_left_ev_per_angstrom": 0.041}, "structure_from_the_learned_potential": {"cubic_cell_side_angstrom": 13.316, "positions_angstrom": {"As": [[10.46, 6.323, 2.903], [3.912, 13.014, 7.712], [7.684, 0.083, 2.826], [7.04, 7.612, 9.928], [4.017, 6.544, 11.622], [0.312, 8.793, 8.152], [11.129, 11.842, 4.521], [10.576, 7.924, 4.917], [10.672, 9.788, 3.235], [3.392, 9.288, 5.726], [4.994, 1.353, 4.246], [8.622, 11.605, 1.419], [0.611, 2.137, 11.47], [6.761, 9.338, 11.914], [8.456, 6.952, 5.75], [8.134, 5.68, 3.597], [6.503, 11.519, 0.183], [6.426, 5.954, 11.64], [4.19, 9.033, 12.033], [8.854, 12.864, 4.955], [2.639, 0.946, 10.717], [8.195, 9.737, 3.049], [1.503, 10.504, 6.811], [3.136, 10.864, 8.662], [8.208, 3.254, 4.314], [7.219, 7.454, 0.144]], "Ge": [[12.656, 5.146, 13.197], [6.289, 2.406, 11.473], [3.469, 12.976, 5.252], [12.5, 7.467, 6.42]], "Se": [[1.681, 3.869, 6.702], [10.699, 8.986, 13.218], [1.917, 0.83, 8.429], [4.131, 10.985, 4.168], [11.816, 4.406, 3.536], [1.166, 0.125, 4.856], [0.101, 6.961, 1.431], [8.66, 10.956, 10.662], [9.729, 0.227, 8.908], [3.402, 3.002, 3.419], [3.886, 9.134, 1.099], [5.248, 2.432, 6.411], [10.063, 5.148, 0.031], [2.187, 12.596, 1.249], [7.775, 10.752, 5.187], [11.744, 5.69, 7.834], [11.453, 2.063, 6.308], [12.518, 0.155, 11.728], [0.782, 9.939, 12.384], [5.26, 2.035, 0.397], [11.886, 13.016, 2.539], [8.903, 2.12, 2.324], [12.866, 6.616, 11.237], [9.381, 7.243, 10.255], [4.348, 5.944, 5.679], [8.427, 3.827, 7.906], [11.135, 3.211, 10.087], [5.977, 0.18, 10.412], [3.771, 3.179, 10.633], [0.883, 6.972, 4.84], [1.552, 2.549, 0.378], [3.712, 5.491, 0.459], [2.047, 7.146, 8.484], [4.915, 9.709, 7.553], [8.997, 1.024, 12.472], [0.707, 9.934, 2.933]], "Si": [[0.693, 12.235, 2.946], [9.426, 7.184, 12.566], [3.582, 3.349, 12.958], [12.805, 8.12, 12.916], [7.596, 12.61, 11.71], [2.204, 6.079, 6.463], [10.16, 2.35, 8.194], [1.922, 10.338, 1.025], [3.638, 3.78, 5.544], [10.391, 3.688, 5.122], [9.807, 5.239, 6.72], [10.627, 1.097, 10.83]]}}, "structure_relaxed_by_dft": {"cubic_cell_side_angstrom": 13.316, "positions_angstrom": {"As": [[10.551, 6.08, 2.539], [3.807, 13.101, 7.768], [7.745, 0.073, 2.851], [7.105, 7.633, 9.967], [4.115, 6.536, 11.62], [0.229, 8.898, 8.235], [11.13, 11.822, 4.587], [10.617, 7.737, 4.754], [10.551, 9.756, 3.337], [3.308, 9.32, 5.956], [5.008, 1.395, 4.373], [8.603, 11.577, 1.401], [0.623, 2.228, 11.535], [6.74, 9.404, 11.964], [8.466, 6.845, 5.603], [8.202, 5.552, 3.396], [6.464, 11.577, 0.125], [6.507, 6.021, 11.682], [4.166, 8.995, 12.053], [8.945, 12.933, 4.964], [2.619, 1.005, 10.722], [8.11, 9.839, 3.163], [1.383, 10.587, 6.888], [2.93, 11.053, 8.76], [8.274, 3.165, 4.17], [7.292, 7.527, 0.177]], "Ge": [[12.624, 4.946, 12.971], [6.39, 2.381, 11.296], [3.388, 13.02, 5.309], [12.371, 7.585, 6.479]], "Se": [[1.775, 3.941, 6.888], [10.749, 8.906, 0.057], [1.776, 0.872, 8.494], [4.11, 10.951, 4.39], [11.872, 4.228, 3.296], [1.147, 0.259, 4.689], [0.207, 6.675, 1.279], [8.699, 10.79, 10.689], [9.99, 0.167, 8.857], [3.499, 3.081, 3.546], [3.836, 9.071, 1.11], [5.287, 2.532, 6.511], [9.96, 5.114, 0.101], [2.165, 12.562, 1.145], [7.673, 10.972, 5.247], [11.597, 5.8, 7.848], [11.575, 2.062, 6.259], [12.533, 0.286, 11.921], [0.71, 9.924, 12.463], [5.424, 2.061, 0.328], [11.835, 12.918, 2.54], [8.938, 2.057, 2.142], [12.733, 6.652, 11.15], [9.428, 7.36, 10.297], [4.262, 6.095, 5.678], [8.487, 3.692, 7.732], [11.124, 3.216, 10.095], [6.057, 0.144, 10.203], [3.729, 3.239, 10.645], [0.771, 6.992, 4.927], [1.641, 2.58, 0.403], [3.794, 5.507, 0.448], [1.825, 7.148, 8.563], [4.731, 9.69, 7.893], [8.948, 0.939, 12.383], [0.752, 9.976, 3.023]], "Si": [[0.7, 12.281, 2.881], [9.455, 7.206, 12.606], [3.701, 3.336, 12.983], [12.828, 8.01, 12.934], [7.586, 12.516, 11.557], [2.124, 6.159, 6.52], [10.286, 2.317, 8.145], [1.889, 10.284, 1.065], [3.692, 3.892, 5.667], [10.465, 3.613, 4.968], [9.844, 5.151, 6.556], [10.665, 1.106, 10.848]]}}, "run_times": ["a learned potential's quench at 0.5 K/ps in LAMMPS, 4 melts to a run, 4 runs (400 atoms): 5,182 to 5,330 s each on 4 vCPUs (AMD EPYC).", "a learned potential's quench of 6 small cells in LAMMPS (80 atoms): 147 s on 4 vCPUs (AMD EPYC).", "r²SCAN-D3 relaxation, 6 runs (78 to 80 atoms): 106 to 238 s each on 16 vCPUs (AMD EPYC, Intel Xeon).", "r²SCAN-D3 single point, 6 runs (78 to 80 atoms): 13 to 23 s each on 16 vCPUs (AMD EPYC, Intel Xeon).", "HSE06 single point, 6 runs (78 to 80 atoms): 27 to 41 s each on 16 vCPUs (AMD EPYC)."]}